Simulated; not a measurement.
{"property": "local vibrational modes of a defect", "host": "4H-SiC", "formula": "SiC", "defect": "B on a site of C paired with B on a site of Si", "symbol": "B_C–B_Si", "charge": "-1", "space_group_of_the_host": "P6_3mc", "series": ["Local modes of B on a site of C paired with another defect, in 4H-SiC", "Local modes of B_C–B_Si in 4H-SiC, by charge", "Local modes of B_C–B_Si(-1) across hosts"], "method": "Every value is calculated by DFT, and not measured, in the plane-wave PAW program VASP 6.6.1, and is in the meta-GGA r²SCAN unless it's under another method's name. The cell has 96 sites, on the lattice of r²SCAN in our DFT code, with one mean-value k-point, a cutoff of 500 eV and the PAW files B_GW, C_GW_new and Si. Its charge has a uniform background, and its forces no correction for that. Each run began with a rough one in PBEsol, from neutral atoms, whose mismatch in charge can set off a BRMIX warning there. The form and spin that it starts from were the lowest at this charge in HSE06, in a search of many sites, shapes and spins in our DFT code, on an earlier build, in which this charge is stable for some Fermi levels. That leaves out states whose carrier spreads into the host's bands. Such a search misses a lower form in about 4% of cases. r²SCAN relaxed that start, and moved each light atom (B#2 and B#1) by ±0.02 Å along three axes. The other force constants began as the perfect supercell's in r²SCAN, with guessed springs for new bonds. Those that a local mode needs were then calculated, by further moves along it, until at least 95% of it lay along calculated moves. That analysis is by our own code. To compare methods, the screened hybrid HSE06 and the GGAs PBEsol and RPBE were each set to relax the defect in that cell, and to move it there along the highest of those modes, up to three (only the highest of a degenerate set), allowing for a small change in their shape. All keep that one lattice. Each method's own would change its values. There is no dispersion term, spin–orbit coupling, temperature or zero-point expansion of the lattice.", "lab_check": "For modes of heavier atoms, r²SCAN passed a check against 45 measured lines in semiconductors, with none in an oxide. It found no mode for one. Its harmonic values of the rest were 2.0% off on average and 9% at worst, and its changes between defects in one host were 8% off, with the right sign in 269 of the 270 that were over 3%. HSE06 was about 2% off, and PBEsol and RPBE 3 to 4% too low. Over both H and heavier atoms, 45 isotope shifts were 4.6% off. Most of the measured lines were read in abstracts, reviews and tables, and no mode in a gap of the host's bands was among them.", "known_error": "In 95 defects in oxides, nitrides and other crystals with wide gaps, a cell of about twice this size changed local modes by 0.5% on average and 2.6% at most, but for one that relaxed otherwise. A 2×2×2 k-mesh changed those of about 120 defects by 0.2% on average and 3% at most. Harder PAW files at 950 eV changed 115 defects' modes by 0.5% on average and 7% at most. Moving every atom changed three defects' by at most 0.2%. A mode near a band's edge can count as local in one cell and not in another, and one can be missed if it's weakly localised, above all in a gap, or if it lies mostly on a displaced neighbour. Under 1,000 cm⁻¹ HSE06's values, which come from its forces, are now and then rough. ", "definitions": "A local mode here lies outside the perfect crystal's phonon bands (over 1% above their top, or in a gap and 2.5% clear of them), and has at least 30% of its kinetic energy on the light atoms and their neighbours. The defect's other atoms may have modes of their own, which are given apart, and only where they were calculated and lie over 2% above the bands. The point group is that of the atoms within about 3 Å of the defect, to 0.05 Å. Modes that it makes degenerate are given as one, at their mean, since the cell's shape and its k-points can split them, and can lower the point group too. Wavenumbers are harmonic unless they're called anharmonic, and are for each element's commonest isotope. Whether a mode shows in infrared absorption or Raman scattering isn't calculated. A light atom's force constants and own wavenumbers are with every other atom held, along its three principal axes, and aren't lines of a spectrum. Its quartiles are those of the wavenumbers among which its kinetic energy along that axis is shared once all atoms move. Inside the host's bands these are rough, since they rest mostly on the perfect crystal's force constants, and are no sharp lines. A small v is a vacancy.", "structure_in_r²SCAN": {"shape": "One B lies on a 4-fold site of C, with 3 Si at 1.93 Å and 1 B at 2.06 Å. One B lies on a 4-fold site of Si, with 3 C at 1.70 to 1.71 Å and 1 B at 2.06 Å. Those two atoms are 2.06 Å apart.", "point_group": "Cs", "atoms_Å": {"B#1": "0.000 0.000 0.000", "B#2": "-0.004 1.938 0.684", "C#3": "-1.438 2.562 0.024", "C#4": "1.433 2.559 0.023", "C#5": "-0.002 1.747 2.383", "Si#6": "1.569 -0.929 0.626", "Si#7": "-1.574 -0.925 0.628", "Si#8": "-0.002 -0.031 -1.931"}, "largest_force_left_eV/Å": 0.005}, "electrons_in_r²SCAN": {"net_spin_μB": 1, "moments_in_the_atoms'_spheres_μB": {"B#1": 0.21, "B#2": 0.12}, "least_gap_within_one_spin_at_the_k_point_eV": 1.44, "energies_of_other_net_spins_above_it_unrelaxed_eV": {"3 μB": 2.93}}, "top_of_the_host's_phonon_bands_in_r²SCAN": "956 cm⁻¹, from the force constants of a perfect cell of 160 sites. Those lack the long-range field of the longest longitudinal optical waves, which may lie higher, or in a gap. Without that field a gap among the optical bands can also close, and a mode in it then isn't listed.", "local_modes": [{"r²SCAN_wavenumber_cm⁻¹": 718, "degeneracy": 1, "lies": "in the gap between the host's phonon bands, from 627 to 740 cm⁻¹", "motion": "It mainly stretches C#4–B#2.", "shares_of_its_kinetic_energy": {"C#4": 0.42, "B#2": 0.18, "C#3": 0.14, "C#5": 0.02}, "moves_for_a_longest_of_1": {"B#2": "-0.66 -0.12 0.13", "C#3": "0.05 -0.57 0.13", "C#4": "0.46 0.88 -0.09", "C#5": "-0.22 -0.03 -0.07"}, "changes_of_bonds_with_those_moves": {"B#2–C#3": -0.76, "B#2–C#4": 1.4, "B#2–C#5": -0.21}, "isotopes_in_r²SCAN": [{"change": "¹⁰B in place of ¹¹B at B#2 and B#1", "no_value": "It then mixes with other modes, or no longer counts as local."}, {"change": "¹³C in place of ¹²C at C#4", "wavenumber_cm⁻¹": 703, "shift_cm⁻¹": -14.6}], "by_method_cm⁻¹": {"r²SCAN": 718, "HSE06": 730, "PBEsol": 709, "RPBE": 713}, "methods'_range_as_%_of_their_mean": 2.9}], "light_atoms_in_r²SCAN": [{"atom": "B#2", "neighbours_Å": {"C#3": 1.698, "C#4": 1.699, "C#5": 1.709, "B#1": 2.055}, "principal_axes": [{"axis": "-0.97 0.13 -0.19", "force_constant_eV/Å²": 17.0, "own_wavenumber_cm⁻¹": 648, "quartiles_cm⁻¹": [510, 610, 750]}, {"axis": "-0.22 -0.26 0.94", "force_constant_eV/Å²": 16.4, "own_wavenumber_cm⁻¹": 637, "quartiles_cm⁻¹": [520, 620, 730]}, {"axis": "0.07 0.96 0.28", "force_constant_eV/Å²": 12.5, "own_wavenumber_cm⁻¹": 555, "quartiles_cm⁻¹": [500, 540, 570]}]}, {"atom": "B#1", "neighbours_Å": {"Si#6": 1.929, "Si#7": 1.931, "Si#8": 1.931, "B#2": 2.055}, "principal_axes": [{"axis": "0.40 -0.30 0.87", "force_constant_eV/Å²": 24.6, "own_wavenumber_cm⁻¹": 779, "quartiles_cm⁻¹": [790, 840, 870]}, {"axis": "-0.92 -0.11 0.38", "force_constant_eV/Å²": 24.0, "own_wavenumber_cm⁻¹": 770, "quartiles_cm⁻¹": [780, 830, 860]}, {"axis": "0.02 0.95 0.32", "force_constant_eV/Å²": 11.7, "own_wavenumber_cm⁻¹": 538, "quartiles_cm⁻¹": [380, 570, 630]}]}], "bonds_by_method_Å": {"mean from B#2 to C#3, C#4 and C#5": {"r²SCAN": 1.702, "HSE06": 1.697, "PBEsol": 1.697, "RPBE": 1.699}, "mean from B#1 to Si#6, Si#7 and Si#8": {"r²SCAN": 1.93, "HSE06": 1.935, "PBEsol": 1.94, "RPBE": 1.937}}, "host_crystal": {"primitive_cell_Å": ["3.0779 0.0000 0.0000", "-1.5390 2.6655 0.0000", "0.0000 0.0000 10.0772"], "supercell_matrices": {"96 sites": [[4, 2, 0], [-2, 2, 0], [1, 2, 1]]}}, "run_times": ["r²SCAN relaxation, force constants and local modes, in VASP, in the small cell (96 atoms): 2,693 s on 16 vCPUs (AMD EPYC).", "HSE06 relaxation and displacements, in VASP, in the small cell (96 atoms): 1,563 s on 32 vCPUs (Intel Xeon).", "PBEsol relaxation and displacements, in VASP, in the small cell (96 atoms): 532 s on 16 vCPUs (Intel Xeon).", "RPBE relaxation and displacements, in VASP, in the small cell (96 atoms): 373 s on 16 vCPUs (Intel Xeon).", "r²SCAN single point at another spin, in VASP, in the small cell (96 atoms): 138 s on 16 vCPUs (AMD EPYC)."]}